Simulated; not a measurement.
{"formula": "Sc2AuZn3", "space_group": "Pmm2", "property": "plasma frequency and Fermi velocity", "method": {"name": "r²SCAN", "program": "The DFT code and BoltzTraP2 26.3.1", "known_error": "In our tests on 28 metals, its plasma frequencies missed the measured ones by 13% in the median and were mostly too high, most of all in the magnets Fe and FeSn, at 1.7 and 2.6 times the measured."}, "notes": ["BoltzTraP2 interpolated the bands from 2145 irreducible k-points. The sums over the Fermi surface are at 300 K, without spin–orbit coupling. The plasma frequency is Drude's, unscreened. All electrons are taken to have one mean free path λ, which isn't calculated. Correlations that make electrons heavier are left out."], "values": {"plasma_frequency_eV": 4.37, "rms_fermi_velocity_1e5_m_per_s": 5.08, "resistivity_times_mean_free_path_1e-16_ohm_m2": 14.0, "lowest_plasma_frequency_eV": 3.29, "highest_plasma_frequency_eV": 5.79, "resistivity_times_mean_free_path_along_best_axis_1e-16_ohm_m2": 8.49, "resistivity_times_mean_free_path_along_worst_axis_1e-16_ohm_m2": 23.7}, "structure": {"cell": {"a": 3.187, "b": 4.36, "c": 7.587}, "sites": [["Sc", "1a", 0, 0, 0], ["Sc", "1b", 0, 0.5, 0.4867], ["Au", "1c", 0.5, 0, 0.3293], ["Zn", "1c", 0.5, 0, 0.6694], ["Zn", "1d", 0.5, 0.5, 0.1492], ["Zn", "1d", 0.5, 0.5, 0.8244]], "relaxed_in": "r²SCAN", "starting_structure": "a guess, made by putting other elements into a known structure and scaling its cell"}, "ground_state": {"method": "r²SCAN", "program": "dft", "energy_above_hull_meV_per_atom": 13, "magnetic_order": "none"}, "notes_on_the_results": {"notes": ["The plasma frequency is 5.79 eV along a, 3.59 along b and 3.29 along c, with a root mean square of 4.37. On their own k-mesh, these sums have 0.50 states per eV and atom at the Fermi level.", "The resistivity times λ is 8.49 × 10⁻¹⁶ Ω m² along a, 18.5 along b and 23.7 along c, with a harmonic mean of 14.0."]}, "run_times": {"this_property": ["r²SCAN single point with band energies (6 atoms, 420 k-points, bands at 135 k-points): 16 s on 4 vCPUs (Intel Xeon).", "r²SCAN single point with band energies, 6 runs (6 atoms, 420 k-points): from 8 s (bands at 320 k-points) to 17 s (bands at 2,145 k-points) on 16 vCPUs, summing to 64 s.", "BoltzTraP2, band interpolation and Boltzmann transport, 4 runs (6 atoms, 6 bands): from 5 s (135 irreducible k-points) to 27 s (2,145 irreducible k-points) on 4 vCPUs (AMD EPYC), summing to 47 s.", "Together these used 21 vCPU-minutes."]}}